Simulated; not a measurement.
{"formula": "K4Ta2O7", "space_group": "C2/m", "property": "band gap", "method": {"name": "HSE06, without phonons or spin–orbit coupling, but for the values that name the coupling", "program": "dft"}, "notes": ["The change that spin–orbit coupling makes to the gap is from HSE06 made self-consistent with it."], "values": {"band_gap_eV": 5.33, "gap_type": "direct", "valence_top_at": "Γ", "conduction_bottom_at": "Γ", "least_direct_gap_eV": 5.33, "band_gap_with_spin_orbit_eV": 5.33, "least_direct_gap_with_spin_orbit_eV": 5.33}, "structure": {"cell": {"a": 10.88, "b": 6.416, "c": 7.389, "beta": 99.59}, "sites": [["K", "2a", 0, 0, 0], ["K", "2c", 0, 0, 0.5], ["K", "4i", 0.3135, 0, 0.3152], ["Ta", "4i", 0.3588, 0, 0.8013], ["O", "2b", 0, 0.5, 0], ["O", "4i", 0.2059, 0, 0.8729], ["O", "8j", 0.1251, 0.2697, 0.3373]], "relaxed_in": "r²SCAN", "starting_structure": "a guess, made by putting other elements into another crystal's structure, and relaxing or resizing it with learned potentials"}, "ground_state": {"method": "r²SCAN", "program": "dft", "energy_above_hull_meV_per_atom": 90, "band_gap_eV": 4.41, "band_gap_with_spin_orbit_eV": 4.41, "magnetic_order": "none"}, "notes_on_the_results": {"on_the_method": {"known_error": "In our tests on 35 oxides of early transition metals to which it gave over 4 eV, HSE06's gap was always wider than the measured one, mostly an edge of absorption, by 1.0 eV on average."}}, "run_times": {"this_property": ["HSE06 single point with band energies (13 atoms, 3×3×3 k-mesh, bands at 5 k-points): 18 s on 16 vCPUs (Intel Xeon).", "HSE06 single point (13 atoms, 18 k-points): 7 s on 16 vCPUs (Intel Xeon).", "HSE06+SOC single point (13 atoms, 18 k-points): 24 s on 16 vCPUs (AMD EPYC).", "Together these used 13 vCPU-minutes."]}}